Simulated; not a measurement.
{"material": "Fm-3m PbS(100) on Pm-3m Ca₃PN(100)", "family": "junctions of semiconductors and insulators", "design": {"substrate": "Ca3PN", "film": "PbS", "fit": 1}, "method": "One abrupt interface between two stoichiometric slabs in vacuum, at 0 K, with the film strained to the substrate. Indices are on the axes of each space group's standard setting. Each crystal was relaxed beforehand in r²SCAN+rVV10 in VASP. The learned potential PET-MAD ranked its faces and endings, and with D3 chose the arrangement, and but for magnetic metals and some other magnets set the film's thinning and inner displacements and each slab's far face, which DFT holds as they are. r²SCAN+rVV10 in our DFT code (PAW, 480 eV, dipole correction) relaxed up to 6 Å on each side of the interface, and the same atoms of each slab alone, for up to three pairs of endings. The values are those of the pair with the highest work of separation less the cost of its two cuts, which is the potential's less what the bare slabs gain in DFT. Band edges are those of the unstrained bulk crystals in HSE06, plus any spin–orbit shift, lined up by the atoms' potentials in each slab's middle, and followed to the interface along any field there. The spin–orbit shifts of PbS are HSE06's own, on that build. They're how far the whole zone's edges move, against the mean potential, when the coupling is turned on.", "check_against_measurements": {"summary": "The valence offsets were compared with published measurements on 103 pairs, whatever face was measured, and the conduction offsets on 40, many of them derived from measured gaps. They were 0.91 and 0.93 eV off (root mean square). Half of the valence offsets were within 0.38 eV, but 19 missed by over 1 eV, and the worst by 3.9 eV. Sorted afterwards, those with a face that is said to be made neutral by a partly filled plane, or with a warning of a field, did no better than predicting no change, and those with a gap of over 6 eV were about 1.2 eV off. The work and the dipole are unchecked. About a fifth of the library was added after this comparison: most of its magnets, ordered alloys and semimetals, every crystal of over 24 atoms, and those with Pr, Nd or a noble gas.", "properties": {"valence offset": {"bar": "missed, with a mean error in a change of 0.92 eV, against a bar of 0.35 and 1.76 for predicting no change", "least_change_taken_as_resolved": "0.95 eV"}, "conduction offset": {"bar": "missed, with a mean error in a change of 0.70 eV, against a bar of 0.35 and 1.42 for predicting no change", "least_change_taken_as_resolved": "0.95 eV"}}}, "known_limit": "Our DFT code often warns that a k-mesh, which is shifted off Γ, lacks the crystal's symmetry. For 107 bulk crystals with that warning, the HSE06 gaps were within 0.1 eV of VASP's. Its effect on the slabs is untested.", "warnings": ["Nothing tests how far the two crystals would react in time, or whether this interface could be grown. Other faces, endings or oxygen contents can give very different values."], "caution": "Some of these results are doubtful; see the notes after them.", "substrate": {"formula": "Ca3PN", "space_group": "Pm-3m", "lattice_lengths_A": [4.697, 4.697, 4.697], "face": "(100)", "cells_in_the_ending": 2, "outer_planes_before_relaxing": "Ca₂N, Ca₂P₂ at 2.3 Å", "on_the_relaxed_bare_face": "each element's outermost atom lies at a depth of 0.0 Å for Ca, 0.1 Å for N and 2.2 Å for P", "hse06_gap_eV": 1.62, "r2scan_rvv10_gap_without_spin_orbit_coupling_eV": 1.11, "spin_orbit_coupling_included": false, "bare_ionisation_energy_eV": 2.86, "bare_electron_affinity_eV": 1.24}, "film": {"formula": "PbS", "space_group": "Fm-3m", "lattice_lengths_A": [5.944, 5.944, 5.944], "face": "(100)", "cells_in_the_ending": 1, "outer_planes_before_relaxing": "PbS, PbS at 3.0 Å", "on_the_relaxed_bare_face": "each element's outermost atom lies at a depth of 0.0 Å for Pb and 0.0 Å for S", "note": "The lattice lengths are the unstrained crystal's, and the bare levels the strained film's.", "hse06_gap_eV": 0.3, "r2scan_rvv10_gap_without_spin_orbit_coupling_eV": 0.59, "spin_orbit_coupling_included": true, "bare_ionisation_energy_eV": 4.4, "bare_electron_affinity_eV": 4.1}, "fit": "5 cells of PbS(100) on 4 of Ca₃PN(100), with [031] along [001], in 88.3 Å² and 180 atoms; the film is strained by +0.0% and +0.0% in the plane and +0.2% along its normal", "values": {"valence_offset_eV": null, "conduction_offset_eV": null, "work_of_separation_J_per_m2": 0.99, "shortest_distance_across_A": 2.16, "interface_dipole_eV": null, "alignment": null}, "standard_errors": {"valence_offset_eV": null, "conduction_offset_eV": null, "interface_dipole_eV": null}, "definitions": {"valence_offset_eV": "The film's valence edge less the substrate's.", "conduction_offset_eV": "The film's conduction edge less the substrate's.", "work_of_separation_J_per_m2": "The energy to part the interface into two relaxed slabs, with the film still strained.", "shortest_distance_across_A": "The shortest distance between an atom of the substrate and one of the film.", "interface_dipole_eV": "How far joining raises the film's levels against the substrate's, from where a common vacuum level puts them.", "standard_errors": "Rough allowances for tied endings, a field in a slab, charge in r²SCAN's bands or a semimetal's gap on the k-mesh. They aren't statistical, and leave out the method's own error."}, "search": ["the learned potential PET-MAD, with D3's dispersion, relaxed 32 placings of 2 pairs of endings, and has a work of separation of 1.12 J/m² for this one", "Ca₃PN(100) is made neutral by a partly filled outer plane, and ends, before relaxing and in 2 cells of its face, in Ca₂N, Ca₂P₂ at 2.3 Å", "PbS ends, before relaxing and in one cell of its face, in PbS, PbS at 3.0 Å"], "other_endings": null, "bonding": "shortest distance across 2.16 Å (Pb–N, the film's atom first); contacts within 1.17 times their covalent radii and 0.7 Å of both atoms' shortest: Pb–N 2.3 per nm² at 2.16–2.23 Å, S–Ca 7.9 per nm² at 2.72–3.13 Å", "structure": {"cell_A": [[0.0, 9.395, 0.0], [-9.395, 0.0, 0.0], [0.0, 0.0, 60.48]], "symbols": "Ca Ca N Ca P Ca P Ca Ca N Ca Ca N Ca P Ca P Ca Ca N Ca Ca N Ca P Ca P Ca Ca N Ca Ca N Ca P Ca P Ca Ca N Ca Ca N Ca P Ca P Ca Ca N Ca Ca N Ca P Ca P Ca Ca N Ca Ca N Ca P Ca P Ca Ca N Ca Ca N Ca P Ca P Ca Ca N Ca Ca N Ca P Ca P Ca Ca N Ca Ca N Ca P Ca P Ca Ca N Pb S Pb S Pb S Pb S Pb S Pb S Pb S Pb S Pb S Pb S Pb S Pb S Pb S Pb S Pb S Pb S Pb S Pb S Pb S Pb S Pb S Pb S Pb S Pb S Pb S Pb S Pb S Pb S Pb S Pb S Pb S Pb S Pb S Pb S Pb S Pb S Pb S Pb S Pb S Pb S", "substrate_atoms": 100, "positions_from_the_learned_potential_A": [[-0.34, 2.35, 7.37], [-3.04, 9.39, 6.91], [-2.44, 2.34, 7.0], [-3.01, 2.35, 9.2], [-9.22, 0.0, 9.18], [-6.71, 2.35, 9.19], [-4.73, 9.39, 9.48], [-0.01, 2.35, 11.28], [-2.28, 9.39, 11.46], [-2.36, 2.35, 11.5], [-4.7, 2.34, 11.76], [-7.08, 9.39, 11.48], [-7.02, 2.35, 11.45], [-2.35, 2.35, 13.83], [0.0, 0.0, 13.83], [-7.05, 2.35, 13.83], [-4.7, 0.0, 13.83], [0.0, 2.35, 16.18], [-2.35, 0.0, 16.18], [-2.35, 2.35, 16.18], [-4.7, 2.35, 16.18], [-7.05, 0.0, 16.18], [-7.05, 2.35, 16.18], [-2.35, 2.35, 18.53], [0.0, 0.0, 18.53], [-7.05, 2.35, 18.53], [-4.7, 0.0, 18.53], [0.0, 2.35, 20.88], [-2.35, 0.0, 20.88], [-2.35, 2.35, 20.88], [-4.7, 2.35, 20.88], [-7.05, 0.0, 20.88], [-7.05, 2.35, 20.88], [-2.35, 2.35, 23.23], [0.0, 0.0, 23.23], [-7.05, 2.35, 23.23], [-4.7, 0.0, 23.23], [-0.0, 2.64, 25.34], [-2.0, 9.39, 25.59], [-2.33, 2.33, 25.67], [-4.69, 2.03, 25.75], [-7.29, 9.38, 25.57], [-7.05, 2.35, 25.52], [-1.78, 2.32, 28.05], [-9.35, 0.04, 27.7], [-7.44, 2.41, 27.82], [-5.07, 9.38, 27.95], [-4.82, 2.47, 29.48], [-7.35, 0.05, 29.99], [-7.0, 2.52, 30.18], [-0.34, 7.04, 7.37], [-3.04, 4.7, 6.91], [-2.44, 7.04, 7.0], [-3.01, 7.04, 9.2], [-9.22, 4.7, 9.18], [-6.71, 7.04, 9.19], [-4.73, 4.69, 9.48], [-0.01, 7.04, 11.28], [-2.28, 4.69, 11.46], [-2.36, 7.04, 11.5], [-4.7, 7.04, 11.76], [-7.08, 4.7, 11.48], [-7.02, 7.04, 11.45], [-2.35, 7.05, 13.83], [0.0, 4.7, 13.83], [-7.05, 7.05, 13.83], [-4.7, 4.7, 13.83], [0.0, 7.05, 16.18], [-2.35, 4.7, 16.18], [-2.35, 7.05, 16.18], [-4.7, 7.05, 16.18], [-7.05, 4.7, 16.18], [-7.05, 7.05, 16.18], [-2.35, 7.05, 18.53], [0.0, 4.7, 18.53], [-7.05, 7.05, 18.53], [-4.7, 4.7, 18.53], [0.0, 7.05, 20.88], [-2.35, 4.7, 20.88], [-2.35, 7.05, 20.88], [-4.7, 7.05, 20.88], [-7.05, 4.7, 20.88], [-7.05, 7.05, 20.88], [-2.35, 7.05, 23.23], [0.0, 4.7, 23.23], [-7.05, 7.05, 23.23], [-4.7, 4.7, 23.23], [-0.0, 6.72, 25.38], [-2.67, 4.7, 25.74], [-2.32, 7.06, 25.66], [-4.69, 7.32, 25.83], [-6.72, 4.7, 25.52], [-7.07, 7.03, 25.53], [-1.85, 7.09, 28.09], [-0.0, 4.67, 27.5], [-7.39, 6.98, 27.87], [-4.82, 4.75, 27.74], [-4.97, 6.57, 30.03], [-8.3, 4.6, 30.1], [-7.28, 6.88, 30.21], [-9.12, 3.91, 53.57], [-2.53, 4.86, 53.53], [-2.54, 4.86, 50.76], [-9.11, 3.92, 50.8], [-9.12, 3.92, 47.65], [-2.54, 4.86, 47.65], [-2.54, 4.86, 44.67], [-9.12, 3.92, 44.67], [-9.12, 3.92, 41.69], [-2.54, 4.86, 41.69], [-2.54, 4.86, 38.71], [-9.12, 3.92, 38.71], [-9.08, 3.94, 35.74], [-2.55, 4.88, 35.82], [-2.45, 4.86, 32.49], [-8.96, 3.89, 32.77], [-5.36, 5.79, 53.57], [-8.17, 6.74, 53.53], [-8.18, 6.74, 50.76], [-5.36, 5.8, 50.8], [-5.36, 5.8, 47.65], [-8.18, 6.74, 47.65], [-8.18, 6.74, 44.67], [-5.36, 5.8, 44.67], [-5.36, 5.8, 41.69], [-8.18, 6.74, 41.69], [-8.18, 6.74, 38.71], [-5.36, 5.8, 38.71], [-5.38, 5.75, 35.78], [-8.23, 6.73, 35.84], [-7.87, 6.96, 32.31], [-5.17, 6.07, 32.84], [-7.24, 0.15, 53.57], [-0.66, 1.1, 53.53], [-0.66, 1.1, 50.76], [-7.23, 0.16, 50.8], [-7.24, 0.16, 47.65], [-0.67, 1.1, 47.65], [-0.67, 1.1, 44.67], [-7.24, 0.16, 44.67], [-7.24, 0.16, 41.69], [-0.67, 1.1, 41.69], [-0.67, 1.1, 38.71], [-7.24, 0.16, 38.71], [-7.28, 0.19, 35.73], [-0.77, 1.09, 35.21], [-0.51, 1.39, 32.38], [-6.72, 0.13, 32.77], [-3.48, 2.03, 53.57], [-6.29, 2.98, 53.53], [-6.3, 2.98, 50.76], [-3.48, 2.04, 50.8], [-3.48, 2.04, 47.65], [-6.3, 2.98, 47.65], [-6.3, 2.98, 44.67], [-3.48, 2.04, 44.67], [-3.48, 2.04, 41.69], [-6.3, 2.98, 41.69], [-6.3, 2.98, 38.71], [-3.48, 2.04, 38.71], [-3.52, 2.13, 35.88], [-6.31, 2.96, 35.82], [-6.39, 2.84, 32.3], [-2.51, 2.54, 30.9], [-1.6, 7.67, 53.57], [-4.41, 8.62, 53.53], [-4.42, 8.62, 50.76], [-1.6, 7.68, 50.8], [-1.6, 7.68, 47.65], [-4.42, 8.62, 47.65], [-4.42, 8.62, 44.67], [-1.6, 7.68, 44.67], [-1.6, 7.68, 41.69], [-4.42, 8.62, 41.69], [-4.42, 8.62, 38.71], [-1.6, 7.68, 38.71], [-1.49, 7.61, 35.87], [-4.48, 8.64, 35.76], [-4.13, 8.57, 33.04], [-2.2, 6.89, 30.83]], "relaxed_positions_A": [[-0.34, 2.35, 7.37], [-3.04, 9.39, 6.91], [-2.44, 2.34, 7.0], [-3.01, 2.35, 9.2], [-9.22, 0.0, 9.18], [-6.71, 2.35, 9.19], [-4.73, 9.39, 9.48], [-0.01, 2.35, 11.28], [-2.28, 9.39, 11.46], [-2.36, 2.35, 11.5], [-4.7, 2.34, 11.76], [-7.08, 9.39, 11.48], [-7.02, 2.35, 11.45], [-2.35, 2.35, 13.83], [0.0, 0.0, 13.83], [-7.05, 2.35, 13.83], [-4.7, 0.0, 13.83], [0.0, 2.35, 16.18], [-2.35, 0.0, 16.18], [-2.35, 2.35, 16.18], [-4.7, 2.35, 16.18], [-7.05, 0.0, 16.18], [-7.05, 2.35, 16.18], [-2.35, 2.35, 18.53], [0.0, 0.0, 18.53], [-7.05, 2.35, 18.53], [-4.7, 0.0, 18.53], [0.0, 2.35, 20.88], [-2.35, 0.0, 20.88], [-2.35, 2.35, 20.88], [-4.7, 2.35, 20.88], [-7.05, 0.0, 20.88], [-7.05, 2.35, 20.88], [-2.35, 2.35, 23.23], [0.0, 0.0, 23.23], [-7.05, 2.35, 23.23], [-4.7, 0.0, 23.23], [-0.0, 2.67, 25.35], [-1.97, 9.38, 25.57], [-2.33, 2.32, 25.7], [-4.69, 2.01, 25.73], [-7.32, 9.38, 25.57], [-7.06, 2.35, 25.55], [-1.8, 2.33, 28.02], [-9.35, 0.04, 27.74], [-7.44, 2.39, 27.81], [-5.1, 9.34, 28.03], [-4.82, 2.45, 29.5], [-7.37, 0.06, 30.01], [-7.0, 2.51, 30.21], [-0.34, 7.04, 7.37], [-3.04, 4.7, 6.91], [-2.44, 7.04, 7.0], [-3.01, 7.04, 9.2], [-9.22, 4.7, 9.18], [-6.71, 7.04, 9.19], [-4.73, 4.69, 9.48], [-0.01, 7.04, 11.28], [-2.28, 4.69, 11.46], [-2.36, 7.04, 11.5], [-4.7, 7.04, 11.76], [-7.08, 4.7, 11.48], [-7.02, 7.04, 11.45], [-2.35, 7.05, 13.83], [0.0, 4.7, 13.83], [-7.05, 7.05, 13.83], [-4.7, 4.7, 13.83], [0.0, 7.05, 16.18], [-2.35, 4.7, 16.18], [-2.35, 7.05, 16.18], [-4.7, 7.05, 16.18], [-7.05, 4.7, 16.18], [-7.05, 7.05, 16.18], [-2.35, 7.05, 18.53], [0.0, 4.7, 18.53], [-7.05, 7.05, 18.53], [-4.7, 4.7, 18.53], [0.0, 7.05, 20.88], [-2.35, 4.7, 20.88], [-2.35, 7.05, 20.88], [-4.7, 7.05, 20.88], [-7.05, 4.7, 20.88], [-7.05, 7.05, 20.88], [-2.35, 7.05, 23.23], [0.0, 4.7, 23.23], [-7.05, 7.05, 23.23], [-4.7, 4.7, 23.23], [-0.01, 6.69, 25.38], [-2.68, 4.69, 25.73], [-2.32, 7.07, 25.71], [-4.7, 7.33, 25.82], [-6.7, 4.69, 25.54], [-7.08, 7.03, 25.56], [-1.89, 7.08, 28.08], [-0.02, 4.67, 27.53], [-7.42, 7.0, 27.87], [-4.8, 4.74, 27.79], [-4.98, 6.64, 30.0], [-8.25, 4.59, 30.09], [-7.3, 6.86, 30.24], [-9.1, 3.91, 53.55], [-2.51, 4.86, 53.5], [-2.52, 4.86, 50.73], [-9.09, 3.92, 50.77], [-9.1, 3.92, 47.62], [-2.52, 4.86, 47.62], [-2.52, 4.86, 44.64], [-9.1, 3.92, 44.64], [-9.1, 3.92, 41.66], [-2.52, 4.86, 41.66], [-2.52, 4.86, 38.68], [-9.1, 3.92, 38.68], [-9.06, 3.94, 35.71], [-2.54, 4.87, 35.82], [-2.45, 4.94, 32.53], [-8.93, 3.93, 32.78], [-5.34, 5.79, 53.55], [-8.15, 6.74, 53.5], [-8.16, 6.74, 50.73], [-5.33, 5.8, 50.77], [-5.34, 5.8, 47.62], [-8.16, 6.74, 47.62], [-8.16, 6.74, 44.64], [-5.34, 5.8, 44.64], [-5.34, 5.8, 41.66], [-8.16, 6.74, 41.66], [-8.16, 6.74, 38.68], [-5.34, 5.8, 38.68], [-5.38, 5.76, 35.72], [-8.2, 6.73, 35.84], [-7.94, 6.99, 32.3], [-5.13, 6.08, 32.85], [-7.22, 0.15, 53.55], [-0.63, 1.1, 53.5], [-0.64, 1.1, 50.73], [-7.21, 0.16, 50.77], [-7.22, 0.16, 47.62], [-0.64, 1.1, 47.62], [-0.64, 1.1, 44.64], [-7.22, 0.16, 44.64], [-7.22, 0.16, 41.66], [-0.64, 1.1, 41.66], [-0.64, 1.1, 38.68], [-7.22, 0.16, 38.68], [-7.23, 0.17, 35.67], [-0.75, 1.1, 35.27], [-0.49, 1.42, 32.36], [-6.67, 0.11, 32.79], [-3.46, 2.03, 53.55], [-6.27, 2.98, 53.5], [-6.28, 2.98, 50.73], [-3.46, 2.04, 50.77], [-3.46, 2.04, 47.62], [-6.28, 2.98, 47.62], [-6.28, 2.98, 44.64], [-3.46, 2.04, 44.64], [-3.46, 2.04, 41.66], [-6.28, 2.98, 41.66], [-6.28, 2.98, 38.68], [-3.46, 2.04, 38.68], [-3.51, 2.1, 35.84], [-6.31, 2.95, 35.83], [-6.36, 2.85, 32.32], [-2.57, 2.55, 31.05], [-1.58, 7.67, 53.55], [-4.39, 8.62, 53.5], [-4.4, 8.61, 50.73], [-1.58, 7.67, 50.77], [-1.58, 7.68, 47.62], [-4.4, 8.62, 47.62], [-4.4, 8.62, 44.64], [-1.58, 7.68, 44.64], [-1.58, 7.68, 41.66], [-4.4, 8.62, 41.66], [-4.4, 8.62, 38.68], [-1.58, 7.68, 38.68], [-1.5, 7.62, 35.84], [-4.42, 8.62, 35.81], [-4.03, 8.55, 32.96], [-2.26, 7.06, 30.92]], "largest_force_eV_per_A": 0.06}, "notes_on_the_results": {"warnings": ["Ca₃PN's bare levels, and so the dipole, are those of its partly filled plane, and may be far from a real surface's. So may the line-up, where the crystals hardly bond.", "Spin–orbit coupling may close or invert PbS's gap, so its edges may be out by a few tenths of an eV.", "The joined cell has rearranged, moving an atom of Ca in Ca₃PN by 1.2 Å and an atom of S in PbS by 2.0 Å, and another search could end elsewhere.", "The crystals have begun to react or mix, and the values include that. These atoms have lost at least half of their shortest bonds to their own crystal, and are bonded to the other: 2 S of PbS (from Pb to Ca).", "The comparison with measurements had no search of the whole zone, and took every spin–orbit shift from r²SCAN, so it doesn't test how the edges of PbS are found here."], "why_null": "Values of valence_offset_eV, conduction_offset_eV, interface_dipole_eV, alignment and other_endings that aren't known to be sound are left out."}, "run_times": ["structure search with the learned potential PET-MAD and D3 (180 atoms): 512 s on 16 vCPUs (AMD EPYC).", "r²SCAN+rVV10 potentials and edges of a bulk crystal in our DFT code, 2 runs (2 to 5 atoms): 4 to 5 s each on 16 vCPUs (AMD EPYC).", "HSE06 band edges of a bulk crystal in our DFT code, 2 runs (2 to 5 atoms): 7 to 8 s each on 16 vCPUs (AMD EPYC).", "r²SCAN+rVV10 relaxation of a slab in our DFT code, 5 runs (80 to 180 atoms): 46 to 1,343 s each on 16 vCPUs (AMD EPYC).", "r²SCAN+rVV10 single point of a slab in our DFT code, 5 runs (80 to 180 atoms): 31 to 356 s each on 16 vCPUs (AMD EPYC).", "HSE06 band edges of Ca₃PN, at listed points and over the zone, in our DFT code (5 atoms): 7 s on 16 vCPUs (AMD EPYC).", "HSE06 band edges of PbS, at listed points and over the zone, in our DFT code (2 atoms): 9 s on 16 vCPUs (AMD EPYC).", "HSE06 band edges of PbS over the zone, without and with spin–orbit coupling, each started from r²SCAN, in our DFT code (2 atoms): 54 s on 16 vCPUs (Intel Xeon)."]}